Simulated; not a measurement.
{"series": "Single impacts of Ar on bare monoclinic HfO₂(-111), along the normal, aimed at a point 0.1 Å from the highest Hf atom", "what_changes": "the impact's energy", "about": "These values are gathered from the members' own records, and the series may have further members that aren't given here. A pair of members is compared in the methods that have both. The methods disagree on it if two put it in opposite orders, each by more than any stated margin, and it's otherwise too close to tell if one is within that margin. Signs are counted likewise. A percentage is null where the mean size is within the margin. Agreement between methods doesn't show that they're right.", "quantities": [{"quantity": "the share of its energy that the projectile takes away, in %", "methods_and_checks": ["Each value is from one trajectory of a neutral atom into a slab at rest, by Born–Oppenheimer dynamics in VASP in the functional that is named. It hasn't been checked against measurements. The periodic cells are small, which can change what leaves and the damage. Such cells were tested against much larger ones with Ar, on a learned potential. Where either cell lost an atom off its top, both lost as many in about 70%. The counts of broken bonds differed by 28% of their mean. Bonds are judged by distance."], "members": [{"member": "15 eV", "note": "In r²SCAN: The Ar is reflected, and keeps 7.28 eV (48.5% of its energy). Nothing else leaves within 154 fs. No bond is left broken or new.", "r²SCAN": 48.5}, {"member": "25 eV", "note": "In r²SCAN: The Ar is reflected, and keeps 11.40 eV (45.6% of its energy). Nothing else leaves within 543 fs. No bond is left broken or new. Its own record lists a doubt.", "r²SCAN": 45.6, "PBEsol": 45.1, "RPBE": 46.4}, {"member": "35 eV", "note": "In r²SCAN: The Ar is reflected, and keeps 15.52 eV (44.3% of its energy). Nothing else leaves within 590 fs. No bond is left broken or new. Its own record lists a doubt.", "r²SCAN": 44.3}, {"member": "50 eV", "note": "In r²SCAN: The Ar is reflected, and keeps 21.73 eV (43.5% of its energy). Nothing else leaves within 508 fs. No bond is left broken or new. Its own record lists a doubt.", "r²SCAN": 43.5}, {"member": "75 eV", "note": "In r²SCAN: The Ar is reflected, and keeps 32.17 eV (42.9% of its energy). Nothing else leaves within 471 fs. No bond is left broken or new. Its own record lists a doubt.", "r²SCAN": 42.9}]}, {"quantity": "the projectile's greatest depth beneath the host's highest atom, in Å", "methods_and_checks": ["Each value is from one trajectory of a neutral atom into a slab at rest, by Born–Oppenheimer dynamics in VASP in the functional that is named. It hasn't been checked against measurements."], "members": [{"member": "15 eV", "r²SCAN": -0.75}, {"member": "25 eV", "note": "Its own record lists a doubt.", "r²SCAN": -0.6, "PBEsol": -0.6, "RPBE": -0.59}, {"member": "35 eV", "note": "Its own record lists a doubt.", "r²SCAN": -0.5}, {"member": "50 eV", "note": "Its own record lists a doubt.", "r²SCAN": -0.4}, {"member": "75 eV", "note": "Its own record lists a doubt.", "r²SCAN": -0.29}]}, {"quantity": "the greatest kinetic energy of any of the slab's atoms, in eV", "methods_and_checks": ["Each value is from one trajectory of a neutral atom into a slab at rest, by Born–Oppenheimer dynamics in VASP in the functional that is named. It hasn't been checked against measurements."], "members": [{"member": "15 eV", "r²SCAN": 5.85}, {"member": "25 eV", "note": "Its own record lists a doubt.", "r²SCAN": 11.03, "PBEsol": 11.22, "RPBE": 10.78}, {"member": "35 eV", "note": "Its own record lists a doubt.", "r²SCAN": 16.43}, {"member": "50 eV", "note": "Its own record lists a doubt.", "r²SCAN": 24.76}, {"member": "75 eV", "note": "Its own record lists a doubt.", "r²SCAN": 38.95}]}, {"quantity": "the potential energy at the step with the greatest force on the projectile, in eV", "methods_and_checks": ["Single points in VASP on structures from one r²SCAN trajectory for each member, counted from the slab at rest and the projectile far away. All the methods share those structures, and what an impact leaves is partly chance, so their agreement doesn't make a jump between members a trend. No such energy has been checked against a measurement."], "members": [{"member": "15 eV", "r²SCAN": 12.52, "r²SCAN+rVV10": 12.35, "PBEsol": 11.97, "RPBE": 13.34}, {"member": "25 eV", "note": "Its own record lists a doubt.", "r²SCAN": 20.63, "r²SCAN+rVV10": 20.46, "PBEsol": 19.88, "RPBE": 21.46}, {"member": "35 eV", "note": "Its own record lists a doubt.", "r²SCAN": 28.75, "r²SCAN+rVV10": 28.57, "PBEsol": 27.83, "RPBE": 29.56, "HSE06": 28.61}, {"member": "50 eV", "note": "Its own record lists a doubt.", "r²SCAN": 41.36, "r²SCAN+rVV10": 41.19, "PBEsol": 40.24, "RPBE": 42.17}, {"member": "75 eV", "note": "Its own record lists a doubt.", "r²SCAN": 62.11, "r²SCAN+rVV10": 61.93, "PBEsol": 60.7, "RPBE": 62.9}], "agreement": {"margin": 0.2, "all methods": {"on_each_member's_sign": {"agree": 5, "disagree": 0}, "on_each_pair's_order": {"agree": 10, "disagree": 0}}, "r²SCAN+rVV10 against r²SCAN": {"on_each_member's_sign": {"agree": 5, "disagree": 0}, "on_each_pair's_order": {"agree": 10, "disagree": 0}, "mean_difference": -0.174, "mean_absolute_difference_as_percent_of_the_mean_size": 0.5, "mean_absolute_difference_in_changes_between_members_as_percent_of_their_mean_size": 0.0}, "PBEsol against r²SCAN": {"on_each_member's_sign": {"agree": 5, "disagree": 0}, "on_each_pair's_order": {"agree": 10, "disagree": 0}, "mean_difference": -0.95, "mean_absolute_difference_as_percent_of_the_mean_size": 2.9, "mean_absolute_difference_in_changes_between_members_as_percent_of_their_mean_size": 1.7}, "RPBE against r²SCAN": {"on_each_member's_sign": {"agree": 5, "disagree": 0}, "on_each_pair's_order": {"agree": 10, "disagree": 0}, "mean_difference": 0.812, "mean_absolute_difference_as_percent_of_the_mean_size": 2.5, "mean_absolute_difference_in_changes_between_members_as_percent_of_their_mean_size": 0.1}}}]}